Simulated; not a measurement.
{"formula": "GeP7", "space_group": "P2_1/c", "property": "Seebeck coefficient against doping and temperature", "of": {"carriers": "holes"}, "method": {"name": "Boltzmann equation at a constant relaxation time, on HSE06's bands with spin–orbit coupling, as our own script fitted them to its levels and r²SCAN's", "program": "The DFT code and BoltzTraP2 26.3.1", "known_error": "In our tests on 16 doped crystals with gaps under 1 eV in r²SCAN, it missed 66 measured coefficients by 20 μV/K in the median, and nine in ten by under 70. Our checks add no k-points between the lines that a note describes, so a value can occasionally be off by several times what they show, above all where many bands cross near an edge, as in a supercell."}, "notes": ["Each mass is that of one parabolic band with as many holes and the same conductivity or Seebeck coefficient. Those are of the holes alone, and count the undoped crystal's own among them.", "The values without an axis are for grains of all orientations side by side. In so low a symmetry the axes are the conductivity's principal ones, which are found anew at each doping and temperature.", "While one sign of carrier conducts, the coefficient depends on how the relaxation time changes with energy, and not on its length. The second set of values has scattering in proportion to the density of states, which in doped crystals missed measurements by more, nearly always falling short, and sometimes had the wrong sign.", "The highest power factor is sought among the dopings of 10¹⁷ to 10²¹ per cm³ that give the coefficient the carriers' own sign, and leave the Fermi level within 0.5 eV of the gap.", "Doping only moves the Fermi level in the static crystal's bands, which is crude at 10²¹ per cm³. Phonon drag and polarons are left out, and whether the crystal can be so doped or so heated isn't calculated."], "caution": "Some of these results are doubtful; see the notes after them.", "values": {"net_doping_per_cm3": [1e+18, 1e+19, 1e+20, 1e+21], "seebeck_coefficient_microvolt_per_K": {"300 K": [444, 250, 89, 24], "600 K": [535, 338, 157, 43], "900 K": [573, 394, 206, 62]}, "seebeck_coefficient_with_scattering_by_density_of_states_microvolt_per_K": {"300 K": [401, 209, 56, 17], "600 K": [483, 287, 107, 18], "900 K": [527, 335, 147, 20]}, "seebeck_coefficient_by_axis_microvolt_per_K": {"best conducting": {"300 K": [447, 253, 93, 31], "600 K": [542, 346, 167, 52], "900 K": [595, 408, 221, 70]}, "second": {"300 K": [438, 244, 83, 0], "600 K": [523, 326, 143, null], "900 K": [550, 372, 182, 27]}, "third": {"300 K": [453, 259, 90, 20], "600 K": [534, 337, 149, 45], "900 K": [526, 384, 194, 81]}}, "conductivity_over_relaxation_time_1e18_per_ohm_m_s": {"300 K": [0.05, 0.49, 4.7, 35], "600 K": [0.047, 0.47, 4.5, 33], "900 K": [0.045, 0.43, 4.2, 31]}, "conductivity_over_relaxation_time_by_axis_1e18_per_ohm_m_s": {"best conducting": {"300 K": [0.077, 0.77, 7.6, 76], "600 K": [0.076, 0.76, 7.4, 72], "900 K": [0.076, 0.74, 7.3, 66]}, "second": {"300 K": [0.057, 0.56, 5.0, 21], "600 K": [0.05, 0.5, 4.5, 20], "900 K": [0.045, 0.43, 4.0, 19]}, "third": {"300 K": [0.015, 0.15, 1.5, 7.6], "600 K": [0.015, 0.15, 1.4, 7.5], "900 K": [0.014, 0.13, 1.2, 7.6]}}, "undoped_seebeck_coefficient_microvolt_per_K": {"600 K": 135, "900 K": 126}, "undoped_seebeck_coefficient_with_scattering_by_density_of_states_microvolt_per_K": {"600 K": 715, "900 K": 511}, "undoped_seebeck_coefficient_by_axis_microvolt_per_K": {"best conducting": {"600 K": 403, "900 K": 376}, "second": {"600 K": 38, "900 K": -25}, "third": {"600 K": -331, "900 K": -210}}, "undoped_conductivity_over_relaxation_time_1e18_per_ohm_m_s": {"600 K": 0.00014, "900 K": 0.0093}, "undoped_conductivity_over_relaxation_time_by_axis_1e18_per_ohm_m_s": {"best conducting": {"600 K": 0.00019, "900 K": 0.013}, "second": {"600 K": 0.00016, "900 K": 0.01}, "third": {"600 K": 7.9e-05, "900 K": 0.005}}, "undoped_carriers_of_each_sign_per_cm3": {"600 K": 1800000000000000.0, "900 K": 1.3e+17}, "fermi_level_below_the_valence_band_top_eV": {"300 K": [-0.07, 0.0, 0.11, 0.42], "600 K": [-0.19, -0.07, 0.08, 0.41], "900 K": [-0.34, -0.16, 0.04, 0.4]}, "conductivity_mass_in_electron_masses": {"300 K": [0.57, 0.57, 0.6, 0.81], "600 K": [0.6, 0.6, 0.63, 0.85], "900 K": [0.65, 0.65, 0.68, 0.91]}, "seebeck_mass_in_electron_masses": {"300 K": [0.68, 0.68, 0.68, 0.79], "600 K": [0.69, 0.69, 0.7, 0.72], "900 K": [0.71, 0.71, 0.73, 0.7]}, "highest_power_factor_over_relaxation_time_1e10_W_per_m_K2_s": {"300 K": 4.1, "600 K": 11, "900 K": 20}, "doping_at_that_power_factor_per_cm3": {"300 K": 4e+19, "600 K": 2e+20, "900 K": 3e+20}, "seebeck_coefficient_at_that_power_factor_microvolt_per_K": {"300 K": 137, "600 K": 130, "900 K": 139}, "gap_of_these_bands_eV": 1.12}, "structure": {"cell": {"a": 9.705, "b": 6.571, "c": 12.711, "beta": 121.2}, "sites": [["Ge", "4e", 0.151, 0.0618, 0.3932], ["P", "4e", 0.0437, 0.0733, 0.8192], ["P", "4e", 0.0539, 0.0949, 0.0839], ["P", "4e", 0.2722, 0.597, 0.4083], ["P", "4e", 0.2871, 0.564, 0.6868], ["P", "4e", 0.3618, 0.0652, 0.803], ["P", "4e", 0.3832, 0.1098, 0.3606], ["P", "4e", 0.3968, 0.0801, 0.0886]], "relaxed_in": "r²SCAN", "starting_structure": "a guess, made by putting other elements into another crystal's structure, and relaxing or resizing it with learned potentials"}, "ground_state": {"method": "r²SCAN", "program": "dft", "energy_above_hull_meV_per_atom": null, "magnetic_order": "none"}, "notes_on_the_results": {"notes": ["The bands are r²SCAN's, corrected by a fit to HSE06's own levels at 34 k-points. Near the edges the fit misses a point that is left out of it by about 3 meV, on average.", "The bands have a gap of 1.12 eV, against a gap of 0.77 eV in r²SCAN with spin–orbit coupling.", "Within 0.3 eV of their top, the valence bands have maxima at the zone-boundary point k = (0.5, 0, 0) (one valley). Here k is in the reciprocal axes of the conventional cell. Valleys with a barrier of under 15 meV between them count as one. Where two bands cross, the interpolation can make the crossing look like a valley.", "The sums count the calculated bands' states within 1.2 eV of the band edges, with BoltzTraP2's limit on the Fermi function's argument (fd._FD_XMAX) set to 60. For the second set, our script finds the mean squared velocity at each energy in bins of 0.005 meV, on up to eight randomly shifted k-meshes.", "BoltzTraP2 interpolated the bands from 775 k-points that symmetry leaves distinct, and misses further points near the edges by about 1 meV. The crystal's lattice planes lie up to 10.9 Å apart, so each k-point near a band edge was put on a line of 12 across the zone, at right angles to those planes. As a check, the sums were repeated with lines of half as many, and with a Fourier series that is smoother from one line to the next, each time with other random shifts. That changes the given tables of Seebeck coefficients and conductivities by 5% or less, with a coefficient's size taken as at least 86 μV/K and at most 500. Any that it changes by over 5%, or doesn't give, is null, as is an axis's coefficient wherever its conductivity is. So is any mass or power factor that rests on one, or itself changes by over 10%, or whose best doping isn't settled.", "The undoped crystal's own electrons and holes change the coefficient by 10 μV/K or more up to 10¹⁸ per cm³ at 900 K, and the second set's often at heavier doping and lower temperature too. Those values hang on the gap, and on giving electrons and holes the same relaxation time.", "The undoped values hang on the gap, and the coefficient above all on the assumption that electrons and holes have the same relaxation time. At 600 K they hold only for a perfect crystal, since a real one's defects can outnumber so few carriers. At 300 K so few carriers cross the gap that they aren't given.", "The remaining notes are on the crystal's structure and ground state.", "At its size, the gap in r²SCAN is typically 20 to 40% too narrow, by our tests, and can be under half the real one."]}, "run_times": {"this_property": ["r²SCAN+SOC single point with band energies, 12 runs (32 atoms, 32 k-points): from 38 s to 4.2 min (both of those: bands at 56 k-points) on 16 vCPUs, summing to 19 min.", "Gaussian-process model of a hybrid's correction to the bands, 3 runs: 2 to 4 s each on 4 vCPUs (AMD EPYC), summing to 8 s.", "HSE06+SOC single point with band energies, 5 runs (32 atoms, 9 k-points, bands at 6 k-points, light settings): 2.1 to 3.8 min each on 32 vCPUs (Intel Xeon), summing to 14 min.", "r²SCAN+SOC single point with band energies, 6 runs (32 atoms, 32 k-points): from 2.9 min to 5.4 min (both of those: bands at 66 k-points) on 16 vCPUs (Intel Xeon), summing to 24 min.", "BoltzTraP2, band interpolation and Boltzmann transport, 3 runs (32 atoms, 16 bands): from 13 s to 21 s (both of those: 775 irreducible k-points) on 4 vCPUs (AMD EPYC), summing to 52 s.", "BoltzTraP2, band interpolation and search for valleys (32 atoms, 16 bands, 386 irreducible k-points): 6 s on 4 vCPUs (AMD EPYC).", "Together these used 19 vCPU-hours."]}}